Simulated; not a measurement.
{"material": "Pm-3m Ba₃SnO(110) on C2/c Lu₂SiO₅(20-1)", "family": "metals on semiconductors and insulators", "design": {"substrate": "Lu2SiO5", "film": "Ba3SnO", "fit": 1}, "method": "One abrupt interface between two stoichiometric slabs in vacuum, at 0 K, with the film strained to the substrate. Indices are on the axes of each space group's standard setting. Each crystal was relaxed beforehand in r²SCAN+rVV10 in VASP. The learned potential PET-MAD ranked its faces and endings, and with D3 chose the arrangement, and but for magnetic metals and some other magnets set the film's thinning and inner displacements and each slab's far face, which DFT holds as they are. r²SCAN+rVV10 in our DFT code (PAW, 480 eV, dipole correction) relaxed up to 6 Å on each side of the interface, and the same atoms of each slab alone, for up to three pairs of endings. The values are those of the pair with the highest work of separation less the cost of its two cuts, which is the potential's less what the bare slabs gain in DFT. Band edges are those of the unstrained bulk crystals in HSE06, plus any spin–orbit shift from r²SCAN in VASP, lined up by the atoms' potentials in each slab's middle, and followed to the interface along any field there.", "check_against_measurements": {"summary": "The barriers were compared with published measurements on 249 pairs, whatever face was measured and with a pair's two barriers related by its measured gap, and were 0.45 eV off for electrons and 0.53 for holes (root mean square), with the largest misses on wide gaps. Their differences between two substrates under one metal beat predicting none, though for electrons only narrowly without the gaps of over 5 eV, but those between two metals on one substrate didn't: they were 0.44 eV off against 0.38, though 70% of those measured at 0.2 eV or more had the right sign. The works were compared with those of 62 pairs, mostly from liquid drops on ceramics or glass and then raised by 28% (the median by which the solid metals' calculated surface energies exceed their liquids' measured surface tensions), and were 0.76 J/m² too high on average, most of all on nitrides, SiC and diamond, and their differences were worse than predicting none (1.04 against 0.54 J/m²). The dipole is unchecked. Where two metals' barriers were calculated to differ by 0.65 eV or more, the measured difference was typically a third of that, so a ranking of metals is the calculation's, and may not hold in real contacts. The 25 electron barriers that were calculated at 0.6 eV or less, with 1.5 eV or more for holes, were 0.5 eV too low on average. About a fifth of the library was added after this comparison: most of its magnets, ordered alloys and semimetals, every crystal of over 24 atoms, and those with Pr, Nd or a noble gas. Eleven electron barriers with those metals, seven of them Cr's, were then 0.77 eV off, or 0.43 without Cr on BN, which was 2.2 eV too low. Three more were stopped unfinished.", "properties": {"electron barrier": {"bar": "missed, with an error in a change of substrate of 0.63 eV, against a bar of 0.40 and 1.31 for predicting no change", "least_change_taken_as_resolved": "0.65 eV"}, "hole barrier": {"bar": "missed, with an error in a change of substrate of 0.80 eV, against a bar of 0.40 and 1.71 for predicting no change", "least_change_taken_as_resolved": "0.8 eV"}}, "failed": {"a barrier's change between two metals on one substrate": "an error of 0.44 eV, against a bar of 0.40 and 0.38 for predicting no change", "work of separation": "an error in a change of 1.04 J/m², against a bar of 0.45 and 0.54 for predicting no change"}}, "known_limit": "Against measurements of liquid metals on crystals with a gap, this method's works of separation did worse than predicting no change. They are those of ideal, clean faces, and can be many times the measured ones, above all on diamond, SiC and nitrides. Where our DFT code holds a lanthanide's 4f shell in the core, it uses pslibrary's PAW files with an added f projector. That projector was set by agreement with VASP, so a repeat in VASP isn't wholly independent.", "warnings": ["The 4f electrons of Lu are held in the core, as for a trivalent atom, by pslibrary's PAW files with an added f projector that was set by agreement with VASP.", "Only those faces of Lu₂SiO₅ that have small cells were tried, so it may have one of lower energy.", "Nothing tests how far the two crystals would react in time, or whether this interface could be grown. Other faces, endings or oxygen contents can give very different values."], "caution": "Some of these results are doubtful; see the notes after them.", "substrate": {"formula": "Lu2SiO5", "space_group": "C2/c", "lattice_lengths_A": [14.141, 6.564, 10.09], "face": "(20-1)", "cells_in_the_ending": 1, "outer_planes_before_relaxing": "O, LuO at 1.1 Å, LuSiO at 1.4 Å, O₂ at 1.6 Å", "on_the_relaxed_bare_face": "each element's outermost atom lies at a depth of 0.0 Å for O, 1.0 Å for Lu and 1.1 Å for Si", "hse06_gap_eV": 6.52, "r2scan_rvv10_gap_without_spin_orbit_coupling_eV": 5.37, "spin_orbit_coupling_included": true, "bare_ionisation_energy_eV": 7.61, "bare_electron_affinity_eV": 1.09}, "film": {"formula": "Ba3SnO", "space_group": "Pm-3m", "lattice_lengths_A": [5.438, 5.438, 5.438], "face": "(110)", "cells_in_the_ending": 1, "outer_planes_before_relaxing": "Ba, BaSnO at 1.9 Å (the cut goes through a plane of Ba₂, and leaves it partly filled, with Ba)", "on_the_relaxed_bare_face": "each element's outermost atom lies at a depth of 0.0 Å for Ba, 1.4 Å for O and 1.8 Å for Sn", "note": "The lattice lengths are the unstrained crystal's, and the bare levels the strained film's.", "bare_work_function_eV": 1.73}, "fit": "4 cells of Ba₃SnO(110) on 3 of Lu₂SiO₅(20-1), with [1-11] along [112], in 171.7 Å² and 348 atoms; the film is strained by +4.5% and −1.8% in the plane and −0.6% along its normal", "values": {"electron_barrier_eV": 1.22, "hole_barrier_eV": 5.29, "work_of_separation_J_per_m2": 0.79, "shortest_distance_across_A": 2.06, "interface_dipole_eV": -0.59}, "standard_errors": {"electron_barrier_eV": 0.11, "hole_barrier_eV": 0.11, "interface_dipole_eV": 0.11}, "definitions": {"electron_barrier_eV": "The substrate's conduction edge less the Fermi level.", "hole_barrier_eV": "The Fermi level less the substrate's valence edge.", "work_of_separation_J_per_m2": "The energy to part the interface into two relaxed slabs, with the film still strained.", "shortest_distance_across_A": "The shortest distance between an atom of the substrate and one of the film.", "interface_dipole_eV": "How far joining raises the film's levels against the substrate's, from where a common vacuum level puts them.", "standard_errors": "Rough allowances for tied endings, a field in a slab, charge in r²SCAN's bands or a semimetal's gap on the k-mesh. They aren't statistical, and leave out the method's own error."}, "search": ["the learned potential PET-MAD, with D3's dispersion, relaxed 32 placings, and has a work of separation of 0.88 J/m² for this one", "Lu₂SiO₅ ends, before relaxing and in one cell of its face, in O, LuO at 1.1 Å, LuSiO at 1.4 Å, O₂ at 1.6 Å", "Ba₃SnO ends, before relaxing and in one cell of its face, in Ba, BaSnO at 1.9 Å (the cut goes through a plane of Ba₂, and leaves it partly filled, with Ba)"], "other_endings": [], "bonding": "shortest distance across 2.06 Å (O–Lu, the film's atom first); contacts within 1.17 times their covalent radii and 0.7 Å of both atoms' shortest: O–Lu 0.6 per nm² at 2.06 Å, Ba–O 8.7 per nm² at 2.47–3.18 Å, Sn–Lu 1.2 per nm² at 3.19–3.49 Å, Ba–Lu 0.6 per nm² at 4.34 Å", "structure": {"cell_A": [[3.282, 8.717, 0.0], [-16.41, 8.717, 0.0], [0.0, 0.0, 46.08]], "symbols": "O O Lu O Si Lu O O O O Lu Si O Lu O O O O Lu O Si Lu O O O O Lu Si O Lu O O O O Lu O Si Lu O O O O Lu Si O Lu O O O O Lu O Si Lu O O O O Lu Si O Lu O O O O Lu O Si Lu O O O O Lu Si O Lu O O O O Lu O Si Lu O O O O Lu Si O Lu O O O O Lu O Si Lu O O O O Lu Si O Lu O O O O Lu O Si Lu O O O O Lu Si O Lu O O O O Lu O Si Lu O O O O Lu Si O Lu O O O O Lu O Si Lu O O O O Lu Si O Lu O O O O Lu O Si Lu O O O O Lu Si O Lu O O O O Lu O Si Lu O O O O Lu Si O Lu O O O O Lu O Si Lu O O O O Lu Si O Lu O O O O Lu O Si Lu O O O O Lu Si O Lu O O O O Lu O Si Lu O O O O Lu Si O Lu O O O O Lu O Si Lu O O O O Lu Si O Lu O O O O Lu O Si Lu O O O O Lu Si O Lu O O O O Lu O Si Lu O O O O Lu Si O Lu O O Ba Ba Sn O Ba Ba Ba Sn O Ba Ba Ba Sn O Ba Ba Ba Sn O Ba Ba Ba Sn O Ba Ba Ba Sn O Ba Ba Ba Sn O Ba Ba Ba Sn O Ba Ba Ba Sn O Ba Ba Ba Sn O Ba Ba Ba Sn O Ba Ba Ba Sn O Ba", "substrate_atoms": 288, "positions_from_the_learned_potential_A": [[-6.85, 9.32, 6.64], [-9.52, 14.19, 7.2], [-11.57, 13.63, 7.6], [-11.62, 15.83, 7.62], [-7.15, 10.43, 7.74], [-12.82, 7.59, 7.82], [-6.15, 11.74, 7.56], [-10.71, 8.33, 8.09], [-6.54, 9.71, 9.13], [-10.05, 5.72, 8.65], [-4.37, 10.45, 8.65], [-12.86, 16.02, 8.64], [-8.67, 10.93, 8.16], [-8.52, 13.19, 8.76], [-10.64, 12.62, 9.17], [-9.13, 15.17, 9.77], [-12.3, 16.51, 10.08], [-3.9, 10.32, 10.66], [-8.17, 9.74, 10.85], [-8.44, 12.3, 10.99], [-12.57, 6.83, 11.33], [-10.63, 12.49, 11.32], [-13.19, 8.3, 11.58], [-6.07, 13.38, 11.45], [-10.28, 14.5, 12.07], [-6.6, 10.86, 11.99], [-12.31, 15.47, 12.05], [-7.17, 12.37, 12.05], [-11.21, 6.9, 12.25], [-4.88, 9.47, 12.4], [-9.2, 8.91, 12.61], [-10.83, 11.46, 13.22], [-7.55, 12.81, 13.56], [-9.2, 6.64, 14.17], [-11.45, 6.09, 14.38], [-11.21, 8.66, 14.53], [-10.45, 11.9, 14.72], [-9.03, 8.8, 14.73], [-9.88, 13.42, 14.85], [-7.03, 9.73, 14.87], [-9.38, 10.88, 15.38], [-13.09, 7.19, 15.39], [-7.38, 11.81, 15.52], [-12.52, 8.71, 15.52], [-5.2, 11.95, 15.71], [-11.53, 14.52, 15.86], [-7.21, 13.97, 16.08], [-12.15, 16.51, 16.68], [-5.58, 9.15, 17.03], [-7.21, 11.69, 17.63], [-4.96, 11.14, 17.85], [-8.48, 4.99, 18.0], [-12.52, 16.95, 18.19], [-7.38, 13.85, 18.2], [-9.81, 9.75, 18.32], [-9.38, 14.78, 18.33], [-10.32, 7.21, 18.84], [-9.88, 12.24, 18.86], [-12.31, 8.14, 18.98], [-10.45, 13.76, 18.99], [-14.49, 8.29, 19.18], [-8.16, 10.85, 19.33], [-5.92, 10.3, 19.54], [-7.55, 12.84, 20.15], [-10.83, 14.2, 20.49], [-12.48, 8.03, 21.1], [-11.45, 16.19, 21.32], [-7.93, 10.04, 21.46], [-7.18, 13.28, 21.65], [-5.74, 10.17, 21.67], [-9.87, 6.07, 21.78], [-10.29, 11.18, 21.71], [-6.1, 12.25, 22.29], [-9.93, 8.67, 22.21], [-10.64, 13.18, 22.44], [-9.26, 10.13, 22.38], [-8.44, 13.36, 22.72], [-11.47, 7.19, 22.82], [-10.47, 15.35, 23.02], [-5.69, 9.03, 23.7], [-8.97, 10.53, 23.92], [-10.42, 13.14, 24.67], [-8.3, 12.49, 24.94], [-11.83, 6.43, 25.1], [-6.08, 9.64, 25.14], [-10.75, 15.28, 25.04], [-6.54, 11.2, 25.09], [-9.39, 7.2, 24.55], [-13.94, 8.74, 25.8], [-6.63, 13.71, 26.07], [-9.39, 9.35, 25.71], [-10.32, 6.52, 25.72], [-4.83, 9.77, 26.19], [-4.97, 12.1, 26.32], [-9.25, 11.35, 26.57], [-10.06, 7.56, 26.92], [-13.41, 9.32, 6.64], [0.32, 5.48, 7.2], [-1.73, 4.91, 7.6], [-1.77, 7.11, 7.62], [-13.72, 10.43, 7.74], [0.31, 7.59, 7.82], [-12.72, 11.74, 7.56], [2.41, 8.33, 8.09], [-13.1, 9.71, 9.13], [-13.33, 14.44, 8.65], [-10.93, 10.45, 8.65], [-3.02, 7.3, 8.64], [-15.23, 10.93, 8.16], [1.33, 4.48, 8.76], [-0.8, 3.9, 9.17], [0.72, 6.45, 9.77], [-2.45, 7.8, 10.08], [-10.46, 10.32, 10.66], [-14.73, 9.74, 10.85], [-15.0, 12.3, 10.99], [0.56, 6.83, 11.33], [-0.79, 3.77, 11.32], [-0.06, 8.3, 11.58], [-12.63, 13.38, 11.45], [-0.43, 5.78, 12.07], [-13.16, 10.86, 11.99], [-2.46, 6.75, 12.05], [-13.74, 12.37, 12.05], [1.92, 6.9, 12.25], [-11.45, 9.47, 12.4], [-15.77, 8.91, 12.61], [-0.98, 2.74, 13.22], [-14.11, 12.81, 13.56], [-12.48, 15.36, 14.17], [1.68, 6.09, 14.38], [1.92, 8.66, 14.53], [-0.61, 3.18, 14.72], [-15.59, 8.8, 14.73], [-0.04, 4.7, 14.85], [-13.6, 9.73, 14.87], [0.47, 2.16, 15.38], [0.04, 7.19, 15.39], [-13.95, 11.81, 15.52], [0.61, 8.71, 15.52], [-11.76, 11.95, 15.71], [-1.68, 5.8, 15.86], [-13.77, 13.97, 16.08], [-2.3, 7.79, 16.68], [-12.15, 9.15, 17.03], [-13.77, 11.69, 17.63], [-11.53, 11.14, 17.85], [-11.76, 13.71, 18.0], [-2.67, 8.23, 18.19], [-13.95, 13.85, 18.2], [0.04, 1.03, 18.32], [0.47, 6.07, 18.33], [-13.6, 15.93, 18.84], [-0.04, 3.53, 18.86], [0.82, 8.14, 18.98], [-0.61, 5.04, 18.99], [-1.36, 8.29, 19.18], [-14.73, 10.85, 19.33], [-12.48, 10.3, 19.54], [-14.11, 12.84, 20.15], [-0.98, 5.48, 20.49], [0.64, 8.03, 21.1], [-1.6, 7.47, 21.32], [-14.49, 10.04, 21.46], [-13.75, 13.27, 21.67], [-12.28, 10.17, 21.65], [-13.16, 14.78, 21.8], [-0.44, 2.51, 21.71], [-12.68, 12.26, 22.35], [3.17, 8.69, 22.12], [-0.9, 4.51, 22.44], [-15.84, 10.15, 22.35], [1.35, 4.67, 22.71], [1.68, 7.2, 22.81], [-0.61, 6.69, 23.12], [-12.33, 9.21, 23.71], [-15.59, 10.52, 23.9], [-0.82, 4.46, 24.73], [1.37, 3.76, 24.85], [1.34, 6.03, 25.48], [-12.78, 9.73, 25.17], [-0.91, 6.63, 25.15], [-13.25, 11.31, 25.34], [-12.98, 16.1, 24.62], [-0.65, 8.7, 25.87], [-12.47, 14.1, 26.17], [-16.07, 9.38, 25.71], [-13.57, 15.27, 25.91], [-11.46, 9.85, 26.11], [-11.35, 12.09, 26.34], [0.48, 2.69, 26.46], [-13.48, 16.3, 27.14], [-0.28, 9.32, 6.64], [-6.24, 5.48, 7.2], [-8.29, 4.91, 7.6], [-8.33, 7.11, 7.62], [-0.59, 10.43, 7.74], [-6.26, 7.59, 7.82], [-2.87, 3.02, 7.56], [-4.15, 8.33, 8.09], [0.03, 9.71, 9.13], [-3.48, 5.72, 8.65], [-1.08, 1.73, 8.65], [-9.58, 7.3, 8.64], [-2.1, 10.93, 8.16], [-5.24, 4.48, 8.76], [-4.08, 12.62, 9.17], [-5.85, 6.45, 9.77], [-9.02, 7.8, 10.08], [-0.62, 1.6, 10.66], [-1.6, 9.74, 10.85], [-5.16, 3.58, 10.99], [-6.0, 6.83, 11.33], [-4.07, 12.49, 11.32], [-6.63, 8.3, 11.58], [-2.79, 4.67, 11.45], [-7.0, 5.78, 12.07], [-3.32, 2.14, 11.99], [-9.03, 6.75, 12.05], [-3.89, 3.66, 12.05], [-4.65, 6.9, 12.25], [1.68, 9.47, 12.4], [-2.64, 8.91, 12.61], [-4.26, 11.46, 13.22], [-4.26, 4.1, 13.56], [-2.64, 6.64, 14.17], [-4.88, 6.09, 14.38], [-4.65, 8.66, 14.53], [-3.89, 11.9, 14.72], [-2.46, 8.8, 14.73], [-6.6, 4.7, 14.85], [-0.47, 9.73, 14.87], [-2.81, 10.88, 15.38], [-6.53, 7.19, 15.39], [-4.1, 3.09, 15.52], [-5.96, 8.71, 15.52], [-1.92, 3.23, 15.71], [-8.25, 5.8, 15.86], [-3.93, 5.25, 16.08], [-8.86, 7.79, 16.68], [0.98, 9.15, 17.03], [-3.93, 2.98, 17.63], [-1.68, 2.42, 17.85], [-1.92, 4.99, 18.0], [-9.24, 8.23, 18.19], [-4.1, 5.13, 18.2], [-3.24, 9.75, 18.32], [-6.09, 6.07, 18.33], [-3.75, 7.21, 18.84], [-6.6, 3.53, 18.86], [-5.75, 8.14, 18.98], [-7.17, 5.04, 18.99], [-7.93, 8.29, 19.18], [-1.6, 10.85, 19.33], [-2.64, 1.58, 19.54], [-4.26, 4.13, 20.15], [-7.55, 5.48, 20.49], [-5.92, 8.03, 21.1], [-8.16, 7.47, 21.32], [-1.36, 10.04, 21.46], [-3.9, 4.48, 21.67], [-2.42, 1.43, 21.64], [-3.23, 5.96, 21.88], [-3.74, 11.06, 21.91], [-2.82, 3.47, 22.33], [-3.2, 8.53, 22.4], [-7.41, 4.45, 22.43], [-2.63, 10.05, 22.53], [-5.22, 4.5, 22.62], [-4.9, 7.14, 22.74], [-7.1, 6.6, 22.97], [0.99, 9.12, 23.79], [-2.31, 10.41, 24.07], [-7.31, 4.48, 24.68], [-5.05, 3.74, 24.8], [-5.02, 6.17, 24.76], [0.43, 9.71, 25.19], [-7.25, 6.6, 24.99], [-3.27, 2.54, 25.13], [-2.89, 7.33, 25.84], [-7.24, 8.7, 25.84], [-3.47, 4.82, 26.38], [-2.7, 9.54, 26.37], [-4.12, 6.3, 26.15], [-1.67, 1.15, 26.32], [-1.64, 3.4, 26.38], [-2.79, 11.66, 26.49], [-5.24, 6.65, 27.24], [-12.94, 11.75, 39.44], [-12.41, 15.35, 38.02], [-12.41, 8.8, 37.76], [-11.33, 12.99, 37.99], [-9.04, 14.32, 36.2], [-12.33, 12.15, 35.81], [-12.54, 8.78, 34.11], [-12.53, 15.32, 34.11], [-10.9, 6.6, 34.11], [-12.85, 11.99, 32.16], [-9.3, 14.25, 32.44], [-12.36, 14.73, 29.13], [-12.54, 8.49, 30.5], [-11.74, 12.31, 28.39], [-13.98, 10.97, 28.38], [-9.66, 7.39, 39.44], [-9.13, 10.99, 38.02], [-5.85, 13.16, 37.76], [-8.05, 8.63, 37.99], [-5.76, 9.96, 36.2], [-9.05, 7.79, 35.81], [-5.97, 13.14, 34.11], [-9.25, 10.96, 34.11], [-4.33, 10.96, 34.11], [-9.17, 8.04, 32.2], [-5.82, 9.82, 32.29], [-9.58, 10.77, 29.38], [-5.28, 12.03, 29.62], [-8.39, 8.54, 29.84], [-9.81, 6.52, 29.14], [-3.09, 11.75, 39.44], [-5.85, 6.64, 38.02], [-2.57, 8.8, 37.76], [-4.77, 4.27, 37.99], [-2.48, 5.6, 36.2], [-5.77, 3.43, 35.81], [-2.69, 8.78, 34.11], [-5.97, 6.6, 34.11], [-1.05, 6.6, 34.11], [-5.82, 3.59, 32.2], [-2.71, 6.09, 31.73], [-6.13, 8.68, 28.53], [-2.83, 9.53, 29.76], [-4.03, 4.41, 30.68], [-5.31, 4.31, 28.59], [0.19, 7.39, 39.44], [-2.57, 2.28, 38.02], [0.71, 4.45, 37.76], [1.8, 8.63, 37.99], [-15.61, 9.96, 36.2], [0.79, 7.79, 35.81], [0.59, 4.42, 34.11], [-2.69, 2.25, 34.11], [-14.18, 10.96, 34.11], [0.85, 7.54, 32.25], [-15.77, 9.5, 31.93], [-2.33, 2.54, 30.67], [0.64, 4.58, 30.27], [1.93, 8.84, 30.4], [0.64, 8.06, 28.49]], "relaxed_positions_A": [[-6.85, 9.32, 6.64], [-9.52, 14.19, 7.2], [-11.57, 13.63, 7.6], [-11.62, 15.83, 7.62], [-7.15, 10.43, 7.74], [-12.82, 7.59, 7.82], [-6.15, 11.74, 7.56], [-10.71, 8.33, 8.09], [-6.54, 9.71, 9.13], [-10.05, 5.72, 8.65], [-4.37, 10.45, 8.65], [-12.86, 16.02, 8.64], [-8.67, 10.93, 8.16], [-8.52, 13.19, 8.76], [-10.64, 12.62, 9.17], [-9.13, 15.17, 9.77], [-12.3, 16.51, 10.08], [-3.9, 10.32, 10.66], [-8.17, 9.74, 10.85], [-8.44, 12.3, 10.99], [-12.57, 6.83, 11.33], [-10.63, 12.49, 11.32], [-13.19, 8.3, 11.58], [-6.07, 13.38, 11.45], [-10.28, 14.5, 12.07], [-6.6, 10.86, 11.99], [-12.31, 15.47, 12.05], [-7.17, 12.37, 12.05], [-11.21, 6.9, 12.25], [-4.88, 9.47, 12.4], [-9.2, 8.91, 12.61], [-10.83, 11.46, 13.22], [-7.55, 12.81, 13.56], [-9.2, 6.64, 14.17], [-11.45, 6.09, 14.38], [-11.21, 8.66, 14.53], [-10.45, 11.9, 14.72], [-9.03, 8.8, 14.73], [-9.88, 13.42, 14.85], [-7.03, 9.73, 14.87], [-9.38, 10.88, 15.38], [-13.09, 7.19, 15.39], [-7.38, 11.81, 15.52], [-12.52, 8.71, 15.52], [-5.2, 11.95, 15.71], [-11.53, 14.52, 15.86], [-7.21, 13.97, 16.08], [-12.15, 16.51, 16.68], [-5.58, 9.15, 17.03], [-7.21, 11.69, 17.63], [-4.96, 11.14, 17.85], [-8.48, 4.99, 18.0], [-12.52, 16.95, 18.19], [-7.38, 13.85, 18.2], [-9.81, 9.75, 18.32], [-9.38, 14.78, 18.33], [-10.32, 7.21, 18.84], [-9.88, 12.24, 18.86], [-12.31, 8.14, 18.98], [-10.45, 13.76, 18.99], [-14.49, 8.29, 19.18], [-8.16, 10.85, 19.33], [-5.92, 10.3, 19.54], [-7.55, 12.84, 20.15], [-10.83, 14.2, 20.49], [-12.48, 8.03, 21.1], [-11.45, 16.19, 21.32], [-7.93, 10.04, 21.46], [-7.17, 13.29, 21.66], [-5.75, 10.17, 21.67], [-9.88, 6.09, 21.75], [-10.3, 11.19, 21.71], [-6.07, 12.25, 22.25], [-9.94, 8.67, 22.11], [-10.63, 13.19, 22.44], [-9.28, 10.12, 22.37], [-8.43, 13.34, 22.71], [-11.47, 7.22, 22.84], [-10.48, 15.35, 22.99], [-5.68, 9.08, 23.62], [-8.99, 10.48, 23.92], [-10.4, 13.13, 24.61], [-8.3, 12.45, 24.91], [-11.88, 6.48, 25.06], [-6.08, 9.61, 25.09], [-10.77, 15.25, 25.0], [-6.57, 11.16, 25.09], [-9.5, 7.28, 24.44], [-13.92, 8.69, 25.7], [-6.61, 13.71, 25.86], [-9.36, 9.35, 25.72], [-10.36, 6.54, 25.65], [-4.79, 9.75, 26.1], [-4.93, 12.07, 26.24], [-9.27, 11.36, 26.5], [-9.97, 7.53, 26.86], [-13.41, 9.32, 6.64], [0.32, 5.48, 7.2], [-1.73, 4.91, 7.6], [-1.77, 7.11, 7.62], [-13.72, 10.43, 7.74], [0.31, 7.59, 7.82], [-12.72, 11.74, 7.56], [2.41, 8.33, 8.09], [-13.1, 9.71, 9.13], [-13.33, 14.44, 8.65], [-10.93, 10.45, 8.65], [-3.02, 7.3, 8.64], [-15.23, 10.93, 8.16], [1.33, 4.48, 8.76], [-0.8, 3.9, 9.17], [0.72, 6.45, 9.77], [-2.45, 7.8, 10.08], [-10.46, 10.32, 10.66], [-14.73, 9.74, 10.85], [-15.0, 12.3, 10.99], [0.56, 6.83, 11.33], [-0.79, 3.77, 11.32], [-0.06, 8.3, 11.58], [-12.63, 13.38, 11.45], [-0.43, 5.78, 12.07], [-13.16, 10.86, 11.99], [-2.46, 6.75, 12.05], [-13.74, 12.37, 12.05], [1.92, 6.9, 12.25], [-11.45, 9.47, 12.4], [-15.77, 8.91, 12.61], [-0.98, 2.74, 13.22], [-14.11, 12.81, 13.56], [-12.48, 15.36, 14.17], [1.68, 6.09, 14.38], [1.92, 8.66, 14.53], [-0.61, 3.18, 14.72], [-15.59, 8.8, 14.73], [-0.04, 4.7, 14.85], [-13.6, 9.73, 14.87], [0.47, 2.16, 15.38], [0.04, 7.19, 15.39], [-13.95, 11.81, 15.52], [0.61, 8.71, 15.52], [-11.76, 11.95, 15.71], [-1.68, 5.8, 15.86], [-13.77, 13.97, 16.08], [-2.3, 7.79, 16.68], [-12.15, 9.15, 17.03], [-13.77, 11.69, 17.63], [-11.53, 11.14, 17.85], [-11.76, 13.71, 18.0], [-2.67, 8.23, 18.19], [-13.95, 13.85, 18.2], [0.04, 1.03, 18.32], [0.47, 6.07, 18.33], [-13.6, 15.93, 18.84], [-0.04, 3.53, 18.86], [0.82, 8.14, 18.98], [-0.61, 5.04, 18.99], [-1.36, 8.29, 19.18], [-14.73, 10.85, 19.33], [-12.48, 10.3, 19.54], [-14.11, 12.84, 20.15], [-0.98, 5.48, 20.49], [0.64, 8.03, 21.1], [-1.6, 7.47, 21.32], [-14.49, 10.04, 21.46], [-13.74, 13.27, 21.67], [-12.28, 10.17, 21.65], [-13.17, 14.8, 21.78], [-0.46, 2.49, 21.69], [-12.64, 12.27, 22.31], [3.18, 8.67, 22.08], [-0.87, 4.5, 22.44], [-15.86, 10.13, 22.34], [1.36, 4.63, 22.69], [1.67, 7.2, 22.83], [-0.63, 6.66, 23.07], [-12.33, 9.21, 23.63], [-15.62, 10.51, 23.89], [-0.79, 4.4, 24.65], [1.36, 3.74, 24.85], [1.32, 6.07, 25.31], [-12.77, 9.7, 25.11], [-0.95, 6.54, 25.11], [-13.27, 11.27, 25.28], [-13.0, 16.15, 24.53], [-0.64, 8.62, 25.76], [-12.53, 14.07, 26.0], [-16.02, 9.37, 25.71], [-13.6, 15.28, 25.8], [-11.42, 9.83, 26.01], [-11.37, 12.06, 26.23], [0.46, 2.68, 26.43], [-13.44, 16.3, 27.05], [-0.28, 9.32, 6.64], [-6.24, 5.48, 7.2], [-8.29, 4.91, 7.6], [-8.33, 7.11, 7.62], [-0.59, 10.43, 7.74], [-6.26, 7.59, 7.82], [-2.87, 3.02, 7.56], [-4.15, 8.33, 8.09], [0.03, 9.71, 9.13], [-3.48, 5.72, 8.65], [-1.08, 1.73, 8.65], [-9.58, 7.3, 8.64], [-2.1, 10.93, 8.16], [-5.24, 4.48, 8.76], [-4.08, 12.62, 9.17], [-5.85, 6.45, 9.77], [-9.02, 7.8, 10.08], [-0.62, 1.6, 10.66], [-1.6, 9.74, 10.85], [-5.16, 3.58, 10.99], [-6.0, 6.83, 11.33], [-4.07, 12.49, 11.32], [-6.63, 8.3, 11.58], [-2.79, 4.67, 11.45], [-7.0, 5.78, 12.07], [-3.32, 2.14, 11.99], [-9.03, 6.75, 12.05], [-3.89, 3.66, 12.05], [-4.65, 6.9, 12.25], [1.68, 9.47, 12.4], [-2.64, 8.91, 12.61], [-4.26, 11.46, 13.22], [-4.26, 4.1, 13.56], [-2.64, 6.64, 14.17], [-4.88, 6.09, 14.38], [-4.65, 8.66, 14.53], [-3.89, 11.9, 14.72], [-2.46, 8.8, 14.73], [-6.6, 4.7, 14.85], [-0.47, 9.73, 14.87], [-2.81, 10.88, 15.38], [-6.53, 7.19, 15.39], [-4.1, 3.09, 15.52], [-5.96, 8.71, 15.52], [-1.92, 3.23, 15.71], [-8.25, 5.8, 15.86], [-3.93, 5.25, 16.08], [-8.86, 7.79, 16.68], [0.98, 9.15, 17.03], [-3.93, 2.98, 17.63], [-1.68, 2.42, 17.85], [-1.92, 4.99, 18.0], [-9.24, 8.23, 18.19], [-4.1, 5.13, 18.2], [-3.24, 9.75, 18.32], [-6.09, 6.07, 18.33], [-3.75, 7.21, 18.84], [-6.6, 3.53, 18.86], [-5.75, 8.14, 18.98], [-7.17, 5.04, 18.99], [-7.93, 8.29, 19.18], [-1.6, 10.85, 19.33], [-2.64, 1.58, 19.54], [-4.26, 4.13, 20.15], [-7.55, 5.48, 20.49], [-5.92, 8.03, 21.1], [-8.16, 7.47, 21.32], [-1.36, 10.04, 21.46], [-3.89, 4.51, 21.67], [-2.43, 1.43, 21.65], [-3.27, 6.01, 21.85], [-3.75, 11.07, 21.84], [-2.8, 3.49, 22.29], [-3.24, 8.54, 22.32], [-7.39, 4.44, 22.41], [-2.67, 10.05, 22.49], [-5.22, 4.54, 22.62], [-4.94, 7.16, 22.76], [-7.15, 6.6, 22.93], [0.93, 9.12, 23.64], [-2.38, 10.43, 24.03], [-7.31, 4.43, 24.58], [-5.06, 3.76, 24.76], [-5.2, 6.28, 24.77], [0.41, 9.65, 25.08], [-7.41, 6.54, 24.94], [-3.34, 2.48, 25.07], [-2.92, 7.39, 25.56], [-7.22, 8.63, 25.76], [-3.45, 4.85, 26.0], [-2.66, 9.55, 26.22], [-4.1, 6.36, 26.01], [-1.63, 1.09, 26.13], [-1.68, 3.31, 26.27], [-2.79, 11.66, 26.4], [-4.95, 6.65, 27.32], [-12.87, 11.97, 39.43], [-12.35, 15.58, 38.01], [-12.35, 9.03, 37.75], [-11.27, 13.22, 37.98], [-8.98, 14.54, 36.19], [-12.27, 12.38, 35.8], [-12.47, 9.01, 34.1], [-12.47, 15.55, 34.1], [-10.83, 6.83, 34.1], [-12.77, 12.21, 32.14], [-9.3, 14.46, 32.46], [-12.18, 14.81, 28.96], [-12.5, 8.67, 30.5], [-11.72, 12.35, 28.24], [-13.98, 11.09, 28.37], [-9.59, 7.61, 39.43], [-9.07, 11.22, 38.01], [-5.79, 13.39, 37.75], [-7.99, 8.86, 37.98], [-5.7, 10.19, 36.19], [-8.99, 8.02, 35.8], [-5.91, 13.37, 34.1], [-9.19, 11.19, 34.1], [-4.27, 11.19, 34.1], [-9.15, 8.29, 32.18], [-5.77, 10.06, 32.27], [-9.55, 10.92, 29.25], [-5.06, 12.04, 29.43], [-8.37, 8.66, 29.79], [-9.78, 6.6, 29.14], [-3.03, 11.97, 39.43], [-5.79, 6.86, 38.01], [-2.5, 9.03, 37.75], [-4.7, 4.5, 37.98], [-2.41, 5.83, 36.19], [-5.71, 3.66, 35.8], [-2.62, 9.01, 34.1], [-5.91, 6.83, 34.1], [-0.99, 6.83, 34.1], [-5.73, 3.73, 32.14], [-2.74, 6.28, 31.79], [-6.06, 8.58, 28.56], [-2.79, 9.59, 29.71], [-3.94, 4.55, 30.69], [-4.98, 4.28, 28.47], [0.25, 7.61, 39.43], [-2.5, 2.51, 38.01], [0.78, 4.67, 37.75], [1.86, 8.86, 37.98], [-15.54, 10.19, 36.19], [0.86, 8.02, 35.8], [0.66, 4.65, 34.1], [-2.62, 2.47, 34.1], [-14.11, 11.19, 34.1], [0.87, 7.84, 32.22], [-15.68, 9.64, 31.95], [-2.07, 2.83, 30.57], [0.88, 4.88, 30.22], [2.02, 9.09, 30.38], [0.71, 8.25, 28.46]], "largest_force_eV_per_A": 0.099}, "notes_on_the_results": {"warnings": ["Ba₃SnO has few states at its Fermi level, which its faces, strain or doping can therefore move, and it's calculated without spin–orbit coupling. On this k-mesh its slab shows a gap of 0.23 eV, within which that level is unsure, and the standard errors allow half of it.", "The joined cell has rearranged, moving an atom of O in Lu₂SiO₅ by 1.2 Å and an atom of Ba in Ba₃SnO by 2.5 Å, and another search could end elsewhere.", "The crystals have begun to react or mix, and the values include that. These atoms have lost at least half of their shortest bonds to their own crystal, and are bonded to the other: 2 Ba of Ba₃SnO (from O to O).", "In the joined cell, through much of the slab of Ba₃SnO, some distances between neighbours have changed by about 0.3 Å beyond any strain, so it may no longer have the structure that is named.", "Relaxation hadn't settled in the joined cell (0.10 eV/Å)."]}, "run_times": ["structure search with the learned potential PET-MAD and D3 (348 atoms): 1,726 s on 16 vCPUs (AMD EPYC).", "r²SCAN+rVV10 potentials and edges of a bulk crystal in our DFT code (32 atoms): 26 s on 16 vCPUs (AMD EPYC).", "HSE06 band edges of a bulk crystal in our DFT code (32 atoms): 62 s on 60 vCPUs (AMD EPYC).", "r²SCAN+rVV10 relaxation of a slab in our DFT code, 3 runs (348 atoms): 9,452 to 13,367 s each on 60 vCPUs (Intel Xeon).", "r²SCAN+rVV10 single point of a slab in our DFT code, 2 runs (288 to 348 atoms): 859 to 7,933 s each on 60 vCPUs (Intel Xeon).", "r²SCAN+rVV10 relaxation of a slab in our DFT code, 2 runs (60 to 288 atoms): 195 to 3,541 s each on 16 vCPUs (AMD EPYC).", "r²SCAN+rVV10 single point of a slab in our DFT code (60 atoms): 142 s on 16 vCPUs (AMD EPYC).", "r²SCAN+rVV10 relaxation of a slab in our DFT code, with no result as it stopped with an error, 6 runs: 2 to 4 s each on 16 vCPUs (AMD EPYC).", "r²SCAN+rVV10 single point of a slab in our DFT code, with no result as it stopped with an error, 2 runs: 3 s each on 16 vCPUs (AMD EPYC)."]}